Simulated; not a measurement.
{"property": "cleavage with guests", "host": "Cu", "host_structure": "fcc", "plane": "(1 1 1)", "guest": "Sn on Cu sites", "coverage": "2.01 per nm², which is 1 in 9 of the plane's own cells", "series": ["The cleavage of fcc Cu on (1 1 1), with guests on Cu sites, 1 in 9 cells", "The cleavage of fcc Cu on (1 1 1), with Sn on Cu sites"], "definition": "The guests lie in an ordered sheet at the cut. The work of separation is the energy to part the crystal at a cut, per unit area, and so is the sum of the two new faces' energies. The rigid one moves the two sides apart with no atom relaxed, and the traction is its slope with the opening. The relaxed work's change for each guest is the guest's energy on the new face less that in the crystal, which is the segregation energy in Rice and Wang's theory of embrittlement. A negative one weakens the crystal. The number of guests is fixed, as in a fast fracture, and every cell is neutral. The relaxed work takes them from their lowest form in the crystal to their lowest on a face, and the rigid one parts the crystal as it has relaxed around them. The rigid values are those of one cut. The cut one layer further along, or one that leaves the guests on the other half, can be weaker. Other defects of the same atoms in the crystal, such as an interstitial guest beside a vacancy, weren't searched, and may be lower. The z axis is the plane's normal, so a slab's upper face is (1 1 1).", "method": "r²SCAN in VASP 6.6.1 (a patched build), on 63 sites that are 14.4 Å thick, in a cell of 7.58 × 7.58 Å at 60°, with about 12.5 Å of vacuum once they're apart. The learned potential PET-MAD ranked the plane's cuts, of which r²SCAN's lowest was taken, and searched the clean faces for a reconstruction in this cell. It then relaxed the guest from the faces' outermost Cu sites, and from each sort of Cu site in the crystal, in 22 relaxations. r²SCAN relaxed the lowest forms, and every value and structure here is DFT's. In the crystal the plane's lattice and the cell's lean were held, and its height relaxed on the coarser mesh, so the traction at no opening isn't quite zero. The guest was given no moment of its own in its relaxations. Proposed forms in which a layer peels off, or a whole dense plane of a clean face slides onto other sites, were left out, since in a metastable crystal they begin another phase. The slab's middle, with 9 of its atoms, was held as in the crystal. The rest was relaxed on 16 k-points, and the energy is on 48 k-points, with Methfessel–Paxton smearing of 0.3 eV and, where its faces differ, a dipole correction. A relaxation had that only if the slab has a gap and its two vacuum levels differ by over 1 eV. The closed cell has the same points in the plane, and its cut was opened by lengthening its third vector, with fewer points along that as it opens, which can move the curve's tail by up to 3% of the work. All values are from plane waves to 600 eV and the PAW datasets Cu_GW and Sn_d_GW. Stresses were corrected for the basis's Pulay stress. The clean cells were run without spin. PBEsol, RPBE and r²SCAN+rVV10 repeated the key energies, and the traction at r²SCAN's peak, as single points on its structures, strained to their own lattices, but for r²SCAN+rVV10, which is on r²SCAN's. The other functionals had the starting moments of r²SCAN's magnetic states, and tried no others. Bader's charges are from critic2. Neighbours are listed out to 3.08 Å, or to 1.22 times the nearest one's distance if that is more, and gaps are those on the k-mesh. There is no spin–orbit coupling, zero-point motion or temperature.", "known_errors": "On the cases calculated so far, the main method missed its check against published measurements, most of them taken from abstracts or at second hand: against solutes' measured enthalpies of segregation to elements' surfaces, the sign was right in 63 of 69. The size was off by 85% (0.33 eV) at the median of 30, and typically 1.7 times the measured one, and the order was right in 87% of the pairs whose measurements differ by over 30%. In a few tests, a finer k-mesh, a thicker slab or single points in a second code, our DFT code, moved a guest's change in the relaxed work by about 0.01 eV, or under 1% of its cell's work. A harder search of 9 random cases moved none by over 0.01 eV. Those forms are included, but a face, or a guest on a site, may have a lower one too. The changes in the rigid work and the traction depend far more on the guest's form, and on how it lies to the cut: with N in AlN, two equally low forms give the first as 0.0 and −1.0 eV. ", "change_in_the_relaxed_work_eV_per_guest": {"r2SCAN": -1.56, "PBEsol": -1.45, "RPBE": -1.19, "r2SCAN+rVV10": -1.56}, "agreement_on_that_change": "The methods agree on the sign. They span 0.37 eV, or 26% of their mean size.", "change_in_the_relaxed_work_percent": {"r2SCAN": -16.0, "PBEsol": -14.3, "RPBE": -16.4, "r2SCAN+rVV10": -13.5}, "change_in_the_rigid_work_eV_per_guest": {"r2SCAN": -1.12, "PBEsol": -1.05, "RPBE": -0.85, "r2SCAN+rVV10": -1.13}, "change_in_the_peak_traction_percent": {"r2SCAN": -9.9, "PBEsol": -9.0, "RPBE": -9.5, "r2SCAN+rVV10": -9.4}, "agreement_on_the_traction's_change": "The methods agree on the sign. They span 0.9 percentage points, or 10% of their mean size.", "relaxed_work_of_separation_J_per_m2": {"with_guests": {"r2SCAN": 2.64, "PBEsol": 2.82, "RPBE": 1.861, "r2SCAN+rVV10": 3.22}, "clean": {"r2SCAN": 3.14, "PBEsol": 3.29, "RPBE": 2.23, "r2SCAN+rVV10": 3.73}}, "peak_traction_GPa": {"with_guests": {"r2SCAN": 20.0, "PBEsol": 21.6, "RPBE": 15.7, "r2SCAN+rVV10": 21.8}, "clean": {"r2SCAN": 22.2, "PBEsol": 23.7, "RPBE": 17.3, "r2SCAN+rVV10": 24.0}}, "cut": {"bonds_broken_in_the_cell": "27 Cu–Cu of 2.53 Å", "outermost_atoms": "9 Cu on both faces", "gap_between_its_atomic_planes_ang": 2.06}, "perfect_crystal_r2SCAN": {"space_group": "Fm-3m (225)", "conventional_cell_to_which_the_indices_refer": {"a_ang": 3.573}, "atoms": [{"element": "Cu", "neighbours_ang": "12 Cu at 2.527", "bader_charge_e": 0.0}]}, "guest_in_the_crystal_r2SCAN": {"distance_from_the_cut's_middle_ang": 1.06, "neighbours_ang": "6 Cu at 2.586, 6 Cu at 2.635", "bader_charge_e": 0.38, "expansion_along_the_normal_ang": 0.12, "starts_on_the_coarser_mesh": [{"start": "one of the search's", "ended": "as the one given"}], "structure": {"cell_ang": [[7.58, 0.0, 0.0], [3.79, 6.565, 0.0], [-1.263, 0.729, 14.563]], "atoms_ang": ["Cu 1.266 0.728 1.070", "Cu 2.525 1.452 3.158", "Cu 3.791 2.187 5.211", "Cu 5.055 2.917 7.263", "Cu 6.311 3.642 9.324", "Cu 7.546 4.356 11.356", "Cu 2.526 2.878 1.127", "Cu 3.794 3.645 3.153", "Cu 5.055 4.376 5.211", "Cu 6.316 5.106 7.272", "Cu 7.577 5.837 9.329", "Cu 8.844 6.604 11.356", "Cu 10.136 7.345 13.523", "Cu 3.824 5.126 1.127", "Cu 5.059 5.840 3.158", "Cu 6.315 6.565 5.220", "Cu 7.579 7.295 7.272", "Cu 8.845 8.030 9.324", "Cu 10.105 8.754 11.412", "Cu 11.341 9.431 13.523", "Cu 3.786 0.728 1.070", "Cu 5.052 1.460 3.135", "Cu 6.317 2.188 5.202", "Cu 7.579 2.916 7.269", "Cu 8.844 3.642 9.328", "Cu 10.142 4.356 11.354", "Cu 11.429 5.106 13.522", "Cu 5.060 2.914 1.056", "Cu 6.315 3.648 3.135", "Cu 7.578 4.376 5.211", "Cu 8.843 5.106 7.269", "Cu 10.112 5.837 9.328", "Cu 11.378 6.568 11.425", "Cu 12.633 7.294 13.535", "Cu 6.316 5.110 1.070", "Cu 7.572 5.840 3.159", "Cu 8.843 6.567 5.211", "Cu 10.108 7.296 7.269", "Cu 11.371 8.023 9.345", "Cu 12.634 8.745 11.425", "Cu 13.927 9.431 13.522", "Cu 6.316 0.738 1.058", "Cu 7.579 1.460 3.137", "Cu 8.842 2.187 5.213", "Cu 10.107 2.915 7.271", "Cu 11.378 3.642 9.324", "Cu 12.634 4.372 11.412", "Cu 13.838 5.106 13.523", "Cu 7.573 2.914 1.058", "Cu 8.839 3.645 3.154", "Cu 10.107 4.376 5.213", "Cu 11.372 5.107 7.271", "Cu 12.635 5.835 9.347", "Cu 13.890 6.568 11.426", "Cu 15.130 7.345 13.523", "Cu 8.808 5.126 1.128", "Cu 10.106 5.840 3.154", "Cu 11.371 6.567 5.213", "Cu 12.634 7.294 7.280", "Cu 13.898 8.022 9.347", "Cu 15.164 8.754 11.412", "Cu 16.424 9.482 13.510", "Sn 8.844 5.106 13.523"]}}, "guest_on_a_face_r2SCAN": {"face": "upper", "height_over_the_host's_outermost_atom_ang": 0.62, "neighbours_ang": "6 Cu at 2.633, 3 Cu at 3.031", "bader_charge_e": 0.24, "work_function_eV": {"upper_face": 4.72, "lower_face": 4.86}, "starts_on_the_coarser_mesh": [{"start": "one of the search's", "ended": "as the one given"}], "structure": {"cell_ang": [[7.58, 0.0, 0.0], [3.79, 6.565, 0.0], [0.0, 0.0, 24.9]], "atoms_ang": ["Cu 1.264 0.729 6.292", "Cu 2.527 1.459 8.332", "Cu 3.791 2.188 10.380", "Cu 5.054 2.917 12.439", "Cu 6.318 3.647 14.505", "Cu 7.595 4.384 16.554", "Cu 2.527 2.918 6.289", "Cu 3.790 3.647 8.332", "Cu 5.054 4.376 10.380", "Cu 6.318 5.106 12.439", "Cu 7.580 5.836 14.501", "Cu 8.844 6.549 16.554", "Cu 10.124 7.321 18.596", "Cu 3.790 5.106 6.289", "Cu 5.054 5.835 8.332", "Cu 6.317 6.565 10.383", "Cu 7.581 7.294 12.439", "Cu 8.844 8.023 14.505", "Cu 10.111 8.751 16.552", "Cu 11.355 9.455 18.596", "Cu 3.791 0.729 6.289", "Cu 5.054 1.458 8.332", "Cu 6.317 2.188 10.380", "Cu 7.581 2.917 12.439", "Cu 8.844 3.646 14.501", "Cu 10.094 4.384 16.554", "Cu 11.403 5.106 18.596", "Cu 5.054 2.917 6.289", "Cu 6.318 3.647 8.332", "Cu 7.580 4.376 10.387", "Cu 8.844 5.106 12.439", "Cu 10.109 5.836 14.501", "Cu 11.366 6.562 16.551", "Cu 12.634 7.294 18.572", "Cu 6.318 5.106 6.289", "Cu 7.581 5.835 8.336", "Cu 8.844 6.566 10.387", "Cu 10.108 7.294 12.439", "Cu 11.371 8.024 14.502", "Cu 12.634 8.759 16.551", "Cu 13.914 9.455 18.596", "Cu 6.317 0.729 6.289", "Cu 7.581 1.459 8.332", "Cu 8.844 2.187 10.383", "Cu 10.108 2.917 12.439", "Cu 11.371 3.647 14.505", "Cu 12.634 4.380 16.552", "Cu 13.866 5.106 18.596", "Cu 7.581 2.918 6.289", "Cu 8.844 3.646 8.336", "Cu 10.109 4.376 10.387", "Cu 11.371 5.106 12.439", "Cu 12.634 5.835 14.502", "Cu 13.903 6.562 16.551", "Cu 15.145 7.321 18.596", "Cu 8.844 5.106 6.290", "Cu 10.108 5.835 8.336", "Cu 11.372 6.565 10.383", "Cu 12.634 7.294 12.439", "Cu 13.898 8.024 14.502", "Cu 15.158 8.751 16.552", "Cu 16.425 9.482 18.576", "Sn 8.844 5.106 19.219"]}}, "clean_slab_r2SCAN": {"work_function_eV": 4.85, "largest_move_from_the_crystal's_sites_ang": 0.03}, "rigid_opening_with_guests_r2SCAN": {"columns": ["opening_ang", "energy_J_per_m2", "traction_GPa"], "rows": ["0 | 0.0 | 0.26", "0.25 | 0.263 | 17.1", "0.45 | 0.644 | 20.0", "0.65 | 1.037 | 19.0", "0.9 | 1.471 | 15.8", "1.4 | 2.087 | 9.27", "2.2 | 2.56 | 3.34", "apart | 2.789 | –"]}, "rigid_opening_clean_r2SCAN": {"columns": ["opening_ang", "energy_J_per_m2", "traction_GPa"], "rows": ["0 | 0.0 | -0.07", "0.25 | 0.28 | 18.7", "0.45 | 0.7 | 22.2", "0.65 | 1.139 | 21.2", "0.9 | 1.626 | 17.6", "1.4 | 2.322 | 10.6", "2.2 | 2.87 | 4.23", "apart | 3.15 | –"]}, "run_times": ["r²SCAN relaxation of the crystal, in VASP (1 atoms): 227 s on 16 vCPUs (AMD EPYC).", "a search of cuts and their faces on the learned potential PET-MAD (7 atoms): 66 s on 16 vCPUs (Intel Xeon).", "r²SCAN relaxation of a slab, in VASP (7 atoms): 104 s on 16 vCPUs (AMD EPYC).", "r²SCAN relaxation of a slab, from a shake, in VASP (7 atoms): 236 s on 16 vCPUs (AMD EPYC).", "a search of faces in a wider cell on the learned potential PET-MAD (63 atoms): 386 s on 16 vCPUs (AMD EPYC).", "r²SCAN relaxation of a slab, in VASP, 2 runs (63 atoms): 835 to 1,638 s each on 32 vCPUs (AMD EPYC, Intel Xeon).", "r²SCAN relaxation of a slab, from a shake, in VASP (63 atoms): 4,725 s on 32 vCPUs (AMD EPYC).", "a search of a guest's sites on the learned potential PET-MAD (63 atoms): 208 s on 16 vCPUs (AMD EPYC).", "r²SCAN single point of the closed cell, in VASP, 3 runs (63 atoms): 1,991 to 9,877 s each on 32 vCPUs (AMD EPYC).", "r²SCAN single point of a slab, in VASP, 4 runs (63 atoms): 1,673 to 5,432 s each on 32 vCPUs (AMD EPYC, Intel Xeon).", "r²SCAN single point of a partly opened cut, in VASP, 12 runs (63 atoms): 2,382 to 5,213 s each on 32 vCPUs (AMD EPYC, Intel Xeon).", "PBEsol relaxation of the crystal, in VASP (1 atoms): 38 s on 16 vCPUs (AMD EPYC).", "PBEsol single point of the closed cell, in VASP, 2 runs (63 atoms): 3,018 to 4,682 s each on 32 vCPUs (AMD EPYC).", "PBEsol single point of a slab, in VASP, 4 runs (63 atoms): 1,354 to 3,513 s each on 32 vCPUs (AMD EPYC).", "PBEsol single point of a partly opened cut, in VASP, 2 runs (63 atoms): 3,822 to 4,147 s each on 32 vCPUs (AMD EPYC).", "RPBE relaxation of the crystal, in VASP (1 atoms): 43 s on 16 vCPUs (AMD EPYC).", "RPBE single point of the closed cell, in VASP, 2 runs (63 atoms): 3,371 to 4,303 s each on 32 vCPUs (AMD EPYC, Intel Xeon).", "RPBE single point of a slab, in VASP, 4 runs (63 atoms): 1,320 to 4,457 s each on 32 vCPUs (AMD EPYC, Intel Xeon).", "RPBE single point of a partly opened cut, in VASP, 2 runs (63 atoms): 3,234 to 3,914 s each on 32 vCPUs (AMD EPYC).", "r²SCAN+rVV10 single point of the closed cell, in VASP, 2 runs (63 atoms): 4,447 to 5,054 s each on 32 vCPUs (AMD EPYC).", "r²SCAN+rVV10 single point of a slab, in VASP, 4 runs (63 atoms): 1,326 to 4,667 s each on 32 vCPUs (AMD EPYC, Intel Xeon).", "r²SCAN+rVV10 single point of a partly opened cut, in VASP, 2 runs (63 atoms): 4,281 to 4,568 s each on 32 vCPUs (AMD EPYC).", "r²SCAN relaxation of the crystal with its guest, in VASP (63 atoms): 2,916 s on 32 vCPUs (AMD EPYC)."]}